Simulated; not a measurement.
{"series": "Core-level shifts of the host's atoms around a guest on a site of Si next to an interstitial Cl in silicon", "what_changes": "the guest and the charge, and with them at times the shape or the kind of site", "about": "These values are gathered from the members' own records, and the series may have further members that aren't given here. A pair of members is compared in the methods that have both. The methods disagree on it if two put it in opposite orders, each by more than any stated margin, and it's otherwise too close to tell if one is within that margin. Signs are counted likewise. A percentage is null where the mean size is within the margin. Agreement between methods doesn't show that they're right.", "quantities": [{"quantity": "the Si 2p shift of the defect's own Si, or else of the one whose bonds it changes most, or if our count of bonds finds none, of the one within 5.5 Å that has the largest initial-state shift, against its own site in the perfect crystal (or, if it's on none, the mean of the sites), in eV", "methods_and_checks": ["Each is a ΔSCF shift in VASP, with a whole core hole, on r²SCAN's structure in a cell of 216 sites, and is positive for a higher binding energy. A small v is a vacancy. This method missed its lab check: r²SCAN's shifts of hosts' atoms were a mean 56% off those measured for the same bonds at surfaces, at interfaces and in films, mostly too large at charged defects and too small at neutral ones, and its shifts of guests were 89% off. That of Si–H in silicon had the wrong sign, and no metal's line was checked. In our tests on a few gas molecules, the frozen core of this PAW file for Si made Si 2p shifts about 10% larger than all-electron ΔSCF's in PySCF with bonds to F or Cl, and about 20% with bonds to O. With one k-point, atoms that should be alike beside a deep defect in silicon can differ in their places and shifts, and the most shifted of them is the one given. "], "members": [{"member": "As_Si–Cl_i(0)", "note": "The Si is on or near a site of its own, 2.1 Å from the nearest part of the defect, and has 1 Cl at 2.06 Å and 3 Si at 2.32 to 2.33 Å. Another Si's initial-state shift in r²SCAN is the other way, -0.23 eV against this one's +0.35.", "r²SCAN": 0.39, "HSE06": 0.41, "PBEsol": 0.33}, {"member": "Bi_Si–Cl_i(0)", "note": "The Si is on or near a site of its own, 2.1 Å from the nearest part of the defect, and has 1 Cl at 2.09 Å and 3 Si at 2.31 to 2.34 Å. Another Si's initial-state shift in r²SCAN is the other way, -0.18 eV against this one's +0.41.", "r²SCAN": 0.36, "HSE06": 0.4, "PBEsol": 0.31}, {"member": "C_Si–Cl_i(+1)", "note": "The Si is on or near a site of its own, 1.9 Å from the nearest part of the defect, and has 1 C at 1.93 Å, 1 Cl at 2.13 Å and 2 Si at 2.38 to 2.45 Å.", "r²SCAN": 1.67, "HSE06": 1.74, "PBEsol": 1.5}, {"member": "C_Si–Cl_i(-1)", "note": "The Si is on or near a site of its own, 1.9 Å from the nearest part of the defect, and has 1 C at 1.89 Å and 3 Si at 2.30 to 2.44 Å.", "r²SCAN": -0.11, "HSE06": -0.11, "PBEsol": -0.09}, {"member": "Ge_Si–Cl_i(+1)", "note": "The Si is on or near a site of its own, 2.1 Å from the nearest part of the defect, and has 1 Cl at 2.14 Å, 2 Si at 2.30 to 2.37 Å and 1 Ge at 2.37 Å.", "r²SCAN": 1.05, "HSE06": 1.11, "PBEsol": 0.94}, {"member": "S_Si–Cl_i(+1)", "note": "The Si is on or near a site of its own, 2.3 Å from the nearest part of the defect, and has 3 Si at 2.33 to 2.38 Å, 1 S at 2.34 Å and 1 Cl at 3.00 Å.", "r²SCAN": 1.01, "HSE06": 1.1, "PBEsol": 0.9}, {"member": "Sb_Si–Cl_i(0)", "note": "The Si is on or near a site of its own, 2.1 Å from the nearest part of the defect, and has 1 Cl at 2.08 Å and 3 Si at 2.32 to 2.34 Å. Another Si's initial-state shift in r²SCAN is the other way, -0.22 eV against this one's +0.42.", "r²SCAN": 0.4, "HSE06": 0.43, "PBEsol": 0.34}, {"member": "Se_Si–Cl_i(+1)", "note": "The Si is on or near a site of its own, 2.5 Å from the nearest part of the defect, and has 3 Si at 2.34 to 2.37 Å and 1 Se at 2.45 Å.", "r²SCAN": 0.81, "HSE06": 0.9, "PBEsol": 0.73}, {"member": "Te_Si–Cl_i(+1)", "note": "The Si is on or near a site of its own, 2.5 Å from the nearest part of the defect, and has 3 Si at 2.33 to 2.37 Å and 1 Te at 2.54 Å.", "r²SCAN": 0.58, "HSE06": 0.62, "PBEsol": 0.53}], "agreement": {"margin": 0.1, "all methods": {"on_each_member's_sign": {"agree": 8, "disagree": 0, "too_close_to_tell": 1}, "on_each_pair's_order": {"agree": 32, "disagree": 0, "too_close_to_tell": 4}}, "HSE06 against r²SCAN": {"on_each_member's_sign": {"agree": 9, "disagree": 0}, "on_each_pair's_order": {"agree": 32, "disagree": 0, "too_close_to_tell": 4}, "mean_difference": 0.0489, "mean_absolute_difference_as_percent_of_the_mean_size": 6.9, "mean_absolute_difference_in_changes_between_members_as_percent_of_their_mean_size": 6.2}, "PBEsol against r²SCAN": {"on_each_member's_sign": {"agree": 8, "disagree": 0, "too_close_to_tell": 1}, "on_each_pair's_order": {"agree": 32, "disagree": 0, "too_close_to_tell": 4}, "mean_difference": -0.0744, "mean_absolute_difference_as_percent_of_the_mean_size": 11.1, "mean_absolute_difference_in_changes_between_members_as_percent_of_their_mean_size": 10.0}}}]}